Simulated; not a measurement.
{"formula": "ScIr4Ge2", "space_group": "P4_2/mnm", "property": "orbital make-up of the electronic states", "method": {"name": "r²SCAN, with Löwdin's projections of the states", "program": "our DFT code", "known_error": "In our tests on 61 crystals, our DFT code and VASP agreed within 0.05 eV on a centre and 1 point on a share nine times in ten, but another choice of orbitals often changes a share by 10 to 60% of itself, and typically moves a centre by 0.1 eV, or by 0.3 for an early metal's d and 0.7 for a metal's p."}, "notes": ["Our DFT code projects the states on free atoms' orbitals, made orthogonal by Löwdin's method, and our own script averages over energy, so counts and shares are approximate.", "A shell's centre is the mean energy of the middle 80% of its filled states, over all its element's atoms, and its marks are the means around their 10% and 90% points. Its count includes its share of the bonds, so a formally empty shell has one too.", "Energies are from the Fermi level, and states are counted down to −12 eV, or −17 for Sc 3d, Ge 4s and Ge 4p. A shell may have gaps between its marks, so its centre is a mean and needn't be a level. Weight in a distant band can pull a mark far out, and the centre too.", "Densities of states are of both spins, and are converged to about 5%, except beside narrow peaks and in dips. Those at the Fermi level are averaged over about 0.1 eV, so beside a steep edge they take in its tail.", "The rest of the states lies in shells that aren't named, such as most elements' outer s, or in no orbital, as between the atoms. Most metals' empty p shells aren't projected on, so their neighbours' counts and shares take in part of that weight.", "The d shell of Sc is wide enough to take in part of the neighbours' states, so its weight in the filled states and at the Fermi level can be too high.", "These states are calculated without spin–orbit coupling, which would split Ir 5d."], "values": {"filled_shells": {"Sc 3d": {"electrons_per_atom": 1.8, "centre_eV": -2.46, "lower_mark_eV": -6.6, "upper_mark_eV": -0.6}, "Ir 5d": {"electrons_per_atom": 8.0, "centre_eV": -3.51, "lower_mark_eV": -6.3, "upper_mark_eV": -0.9}, "Ge 4s": {"electrons_per_atom": 1.4, "centre_eV": -10.43, "lower_mark_eV": -11.7, "upper_mark_eV": -5.0}, "Ge 4p": {"electrons_per_atom": 2.9, "centre_eV": -4.9, "lower_mark_eV": -7.3, "upper_mark_eV": -1.9}}, "states_at_the_fermi_level_per_eV_per_atom": 0.46, "mean_states_per_eV_per_atom_in_ranges_from_the_fermi_level": {"−1.5 to 0 eV": 0.68, "−0.3 to 0 eV": 0.41, "0 to 0.3 eV": 0.53, "0 to 1.5 eV": 0.72}, "shares_at_the_fermi_level_percent": {"Ir 5d": 76, "Sc 3d": 9, "Ge 4p": 8, "Ge 4s": 2, "the rest": 6}, "states_at_the_fermi_level_per_eV_per_atom_of_its_element": {"Sc 3d": 0.29, "Ir 5d": 0.61, "Ge 4s": 0.025, "Ge 4p": 0.13}}, "structure": {"cell": {"a": 7.592, "c": 3.884}, "sites": [["Sc", "2a", 0, 0, 0], ["Ir", "8i", 0.1642, 0.5727, 0], ["Ge", "4f", 0.2696, 0.2696, 0]], "relaxed_in": "r²SCAN", "starting_structure": "a guess, made by putting other elements into a known structure and scaling its cell"}, "ground_state": {"method": "r²SCAN", "program": "our DFT code", "energy_above_hull_meV_per_atom": 148, "magnetic_order": "none"}, "notes_on_the_results": {"notes": ["Within 1.5 eV of the Fermi level the density of states, per eV and atom and averaged over about 0.1 eV, is highest (1.21) at +1.40 eV. Within 1.5 eV of the Fermi level it is lowest (0.38) at −0.10 eV."]}, "run_times": {"this_property": ["Our DFT code, r²SCAN single point with density of states (14 atoms, 225 k-points, 1,377-point k-mesh for the density of states): 18 s on 16 vCPUs (AMD EPYC)."]}}